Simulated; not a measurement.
{"property": "local vibrational modes of a defect", "host": "silicon", "formula": "Si", "defect": "Pt on a site of Si paired with an interstitial Li", "symbol": "Pt_Si–Li_i", "charge": "0", "space_group_of_the_host": "Fd-3m", "series": ["Local modes of an interstitial Li paired with another defect, in silicon", "Local modes of Pt_Si–Li_i in silicon, by charge", "Local modes of Pt_Si–Li_i(0) across hosts"], "method": "Every value is calculated by DFT, and not measured, in the plane-wave PAW program VASP 6.6.1, and is in the meta-GGA r²SCAN unless it's under another method's name. The cell has 216 sites, on the lattice of r²SCAN in our DFT code, with one mean-value k-point, a cutoff of 500 eV and the PAW files Li_sv_GW, Pt_sv_GW and Si. Each run began with a rough one in PBEsol. The form and spin that it starts from were the lowest at this charge in HSE06, in a search of many sites, shapes and spins in our DFT code, on an earlier build, in which this charge is stable for some Fermi levels. That leaves out states whose carrier spreads into the host's bands. Such a search misses a lower form in about 4% of cases. r²SCAN relaxed that start, and moved the light atom (Li#1) by ±0.02 Å along three axes. The other force constants began as the perfect supercell's in r²SCAN, with guessed springs for new bonds. Those that a local mode needs were then calculated, by further moves along it, until at least 95% of it lay along calculated moves. That analysis is by our own code. To compare methods, the GGAs PBEsol and RPBE were each set to relax the defect in that cell, and to move it there along the highest of those modes, up to three (only the highest of a degenerate set), allowing for a small change in their shape. All keep that one lattice. Each method's own would change its values. There is no dispersion term, spin–orbit coupling, temperature or zero-point expansion of the lattice.", "lab_check": "For modes of heavier atoms, r²SCAN passed a check against 45 measured lines in semiconductors, with none in an oxide. It found no mode for one. Its harmonic values of the rest were 2.0% off on average and 9% at worst, and its changes between defects in one host were 8% off, with the right sign in 269 of the 270 that were over 3%. HSE06 was about 2% off, and PBEsol and RPBE 3 to 4% too low. Over both H and heavier atoms, 45 isotope shifts were 4.6% off. Most of the measured lines were read in abstracts, reviews and tables, and no mode in a gap of the host's bands was among them.", "known_error": "In four defects in silicon, a 2×2×2 k-mesh changed the local modes in this cell by at most 1.3%. But it changed the two of H beside Pt by 6% and 25%, and H beside Ag didn't converge on it, so a defect with a deep level and a soft bond can be much further off. Harder PAW files at 950 eV changed 115 defects' modes by 0.5% on average and 7% at most. Moving every atom changed three defects' by at most 0.2%. A mode near a band's edge can count as local in one cell and not in another, and one can be missed if it's weakly localised, above all in a gap, or if it lies mostly on a displaced neighbour. Under 1,000 cm⁻¹ HSE06's values, which come from its forces, are now and then rough. ", "definitions": "A local mode here lies outside the perfect crystal's phonon bands (over 1% above their top, or in a gap and 2.5% clear of them), and has at least 30% of its kinetic energy on the light atoms and their neighbours. The defect's other atoms may have modes of their own, which are given apart, and only where they were calculated and lie over 2% above the bands. The point group is that of the atoms within about 3 Å of the defect, to 0.05 Å. Modes that it makes degenerate are given as one, at their mean, since the cell's shape and its k-points can split them, and can lower the point group too. Wavenumbers are harmonic unless they're called anharmonic, and are for each element's commonest isotope. Whether a mode shows in infrared absorption or Raman scattering isn't calculated. A light atom's force constants and own wavenumbers are with every other atom held, along its three principal axes, and aren't lines of a spectrum. Its quartiles are those of the wavenumbers among which its kinetic energy along that axis is shared once all atoms move. Inside the host's bands these are rough, since they rest mostly on the perfect crystal's force constants, and are no sharp lines. A small v is a vacancy.", "notes": ["In the search another spin lay within about 0.1 eV, so its spin is undecided.", "In a cell of 64 sites with one k-point its structure, its electrons or its highest mode changed, so the methods aren't compared there, and HSE06 wasn't run.", "Its values may then still depend on the cell's size and the k-points."], "structure_in_r²SCAN": {"shape": "One Li lies between the sites, with 9 Si at 2.44 to 2.75 Å and 1 Pt at 2.50 Å. One Pt lies on a 4-fold site of Si, with 4 Si at 2.34 to 2.36 Å and 1 Li at 2.50 Å. Those two atoms are 2.50 Å apart.", "point_group": "Cs, but within 0.15 Å of C3v", "atoms_Å": {"Li#1": "0.000 0.000 0.000", "Si#2": "-1.416 -1.376 -1.429", "Si#3": "1.429 -1.378 1.427", "Si#4": "-1.411 1.431 1.421", "Pt#5": "1.445 1.451 -1.434", "Si#6": "0.033 2.652 -0.008", "Si#7": "2.675 0.098 0.044", "Si#8": "-0.024 0.094 -2.680", "Si#9": "0.004 -2.698 0.002", "Si#10": "-2.741 0.021 0.003", "Si#11": "0.001 0.020 2.752", "Si#12": "-2.766 -2.738 -2.755"}, "largest_force_left_eV/Å": 0.008}, "electrons_in_r²SCAN": {"net_spin_μB": 1, "moments_in_the_atoms'_spheres_μB": {"Pt#5": 0.12, "Si#7": 0.06, "Si#8": 0.07}, "least_gap_within_one_spin_at_the_k_point_eV": 0.29, "energies_of_other_net_spins_above_it_unrelaxed_eV": {"3 μB": 0.33}}, "top_of_the_host's_phonon_bands_in_r²SCAN": "519 cm⁻¹, from the force constants of a perfect cell of 216 sites.", "local_modes": [{"r²SCAN_wavenumber_cm⁻¹": 526, "degeneracy": 1, "lies": "1% above the host's phonon bands", "shares_of_its_kinetic_energy": {"Si#2": 0.25, "Li#1": 0.17, "Si#3": 0.15, "Si#12": 0.1, "Si#9": 0.02}, "moves_for_a_longest_of_1": {"Li#1": "0.68 0.19 0.71", "Si#2": "-0.36 -0.35 -0.33", "Si#3": "-0.23 0.28 -0.29", "Si#4": "0.05 -0.04 -0.06", "Si#7": "-0.10 -0.08 0.08", "Si#8": "0.08 0.09 -0.08", "Si#9": "0.13 -0.01 0.14", "Si#10": "-0.05 0.08 0.10", "Si#11": "0.06 -0.04 -0.04", "Si#12": "0.23 0.23 0.19"}, "changes_of_bonds_with_those_moves": {"Li#1–Si#2": 1.52, "Li#1–Si#3": -1.16, "Li#1–Si#4": -0.22, "Li#1–Si#6": -0.23, "Li#1–Si#7": -0.8, "Li#1–Si#8": 0.79, "Li#1–Si#9": 0.2, "Li#1–Si#10": 0.72, "Li#1–Si#11": -0.75}, "isotopes_in_r²SCAN": [{"change": "⁶Li in place of ⁷Li at Li#1", "no_value": "It then mixes with other modes, or no longer counts as local."}], "by_method_cm⁻¹": {"r²SCAN": 526, "PBEsol": 515, "RPBE": 522}, "methods'_range_as_%_of_their_mean": 2.2}], "light_atoms_in_r²SCAN": [{"atom": "Li#1", "neighbours_Å": {"Si#2": 2.438, "Si#3": 2.445, "Si#4": 2.462, "Pt#5": 2.5, "Si#6": 2.652, "Si#7": 2.677, "Si#8": 2.682, "Si#9": 2.698, "Si#10": 2.741, "Si#11": 2.752}, "principal_axes": [{"axis": "-0.43 -0.81 0.39", "force_constant_eV/Å²": 5.17, "own_wavenumber_cm⁻¹": 447, "quartiles_cm⁻¹": [410, 440, 500]}, {"axis": "-0.66 0.00 -0.75", "force_constant_eV/Å²": 4.27, "own_wavenumber_cm⁻¹": 407, "quartiles_cm⁻¹": [360, 390, 460]}, {"axis": "-0.61 0.58 0.54", "force_constant_eV/Å²": 4.09, "own_wavenumber_cm⁻¹": 398, "quartiles_cm⁻¹": [360, 390, 430]}]}], "bonds_by_method_Å": {"mean from Li#1 to Si#2, Si#3 and Si#4": {"r²SCAN": 2.448, "PBEsol": 2.452, "RPBE": 2.453}}, "host_crystal": {"primitive_cell_Å": ["0.0000 2.7221 -2.7221", "-2.7221 -2.7221 0.0000", "0.0000 2.7221 2.7221"], "supercell_matrices": {"216 sites": [[-3, -6, -3], [-3, 0, 3], [-3, 0, -3]]}}, "run_times": ["r²SCAN relaxation, force constants and local modes, in VASP, in the main cell (217 atoms): 20,608 s on 32 vCPUs (AMD EPYC).", "r²SCAN relaxation and displacements, in VASP, in the small cell (65 atoms): 957 s on 16 vCPUs (Intel Xeon).", "PBEsol relaxation and displacements, in VASP, in the main cell (217 atoms): 2,967 s on 32 vCPUs (AMD EPYC).", "RPBE relaxation and displacements, in VASP, in the main cell (217 atoms): 3,965 s on 32 vCPUs (AMD EPYC).", "r²SCAN single point at another spin, in VASP, in the main cell (217 atoms): 731 s on 32 vCPUs (Intel Xeon)."]}